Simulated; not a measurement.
{"formula": "Zr2Ru5B2P", "space_group": "P4/mbm", "property": "orbital make-up of the electronic states", "method": {"name": "r²SCAN, with Löwdin's projections of the states", "program": "our DFT code", "known_error": "In our tests on 61 crystals, our DFT code and VASP agreed within 0.05 eV on a centre and 1 point on a share nine times in ten, but another choice of orbitals often changes a share by 10 to 60% of itself, and typically moves a centre by 0.1 eV, or by 0.3 for an early metal's d and 0.7 for a metal's p."}, "notes": ["Our DFT code projects the states on free atoms' orbitals, made orthogonal by Löwdin's method, and our own script averages over energy, so counts and shares are approximate.", "A shell's centre is the mean energy of the middle 80% of its filled states, over all its element's atoms, and its marks are the means around their 10% and 90% points. Its count includes its share of the bonds, so a formally empty shell has one too.", "Energies are from the Fermi level, and states are counted down to −12 eV, or −17 for Zr 4d, B 2p and P 3p. A shell may have gaps between its marks, so its centre is a mean and needn't be a level. Weight in a distant band can pull a mark far out, and the centre too.", "Densities of states are of both spins, and are converged to about 5%, except beside narrow peaks and in dips. Those at the Fermi level are averaged over about 0.1 eV, so beside a steep edge they take in its tail.", "The rest of the states lies in shells that aren't named, such as most elements' outer s, or in no orbital, as between the atoms. Most metals' empty p shells aren't projected on, so their neighbours' counts and shares take in part of that weight."], "values": {"filled_shells": {"Zr 4d": {"electrons_per_atom": 2.9, "centre_eV": -3.0, "lower_mark_eV": -6.1, "upper_mark_eV": -0.8}, "Ru 4d": {"electrons_per_atom": 7.3, "centre_eV": -2.95, "lower_mark_eV": -5.7, "upper_mark_eV": -0.9}, "B 2p": {"electrons_per_atom": 2.4, "centre_eV": -4.3, "lower_mark_eV": -6.2, "upper_mark_eV": -1.6}, "P 3p": {"electrons_per_atom": 3.4, "centre_eV": -5.21, "lower_mark_eV": -7.1, "upper_mark_eV": -2.1}}, "states_at_the_fermi_level_per_eV_per_atom": 0.35, "mean_states_per_eV_per_atom_in_ranges_from_the_fermi_level": {"−1.5 to 0 eV": 0.69, "−0.3 to 0 eV": 0.31, "0 to 0.3 eV": 0.35, "0 to 1.5 eV": 0.42}, "shares_at_the_fermi_level_percent": {"Ru 4d": 53, "Zr 4d": 26, "B 2p": 6, "P 3p": 2, "the rest": 13}, "states_at_the_fermi_level_per_eV_per_atom_of_its_element": {"Zr 4d": 0.45, "Ru 4d": 0.36, "B 2p": 0.1, "P 3p": 0.079}}, "structure": {"cell": {"a": 9.259, "c": 3.021}, "sites": [["Zr", "4g", 0.1753, 0.6753, 0], ["Ru", "2c", 0, 0.5, 0.5], ["Ru", "8j", 0.0679, 0.2091, 0.5], ["B", "4g", 0.3762, 0.8762, 0], ["P", "2a", 0, 0, 0]], "relaxed_in": "r²SCAN", "starting_structure": "a guess, made by putting other elements into another crystal's structure, and relaxing or resizing it with learned potentials"}, "ground_state": {"method": "r²SCAN", "program": "our DFT code", "energy_above_hull_meV_per_atom": 0, "magnetic_order": "none"}, "notes_on_the_results": {"notes": ["Within 1.5 eV of the Fermi level the density of states, per eV and atom and averaged over about 0.1 eV, is highest (1.04) at −1.35 eV. Within 1.5 eV of the Fermi level it is lowest (0.21) at +0.60 eV."]}, "run_times": {"this_property": ["Our DFT code, r²SCAN single point with density of states (20 atoms, 192 k-points, 1,078-point k-mesh for the density of states): 30 s on 16 vCPUs (AMD EPYC)."]}}